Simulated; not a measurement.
{"formula": "Y2TeSe", "space_group": "P6_3/mmc", "property": "plasma frequency and Fermi velocity", "method": {"name": "r²SCAN+rVV10", "program": "The DFT code and BoltzTraP2 26.3.1", "known_error": "In our tests on 28 metals, its plasma frequencies missed the measured ones by 13% in the median and were mostly too high, most of all in the magnets Fe and FeSn, at 1.7 and 2.6 times the measured."}, "notes": ["BoltzTraP2 interpolated the bands from 3630 irreducible k-points. The sums over the Fermi surface are at 300 K, without spin–orbit coupling. The plasma frequency is Drude's, unscreened. All electrons are taken to have one mean free path λ, which isn't calculated. Correlations that make electrons heavier are left out."], "caution": "The crystal's structure or ground state is in some doubt; see the notes after the results.", "values": {"plasma_frequency_eV": 2.45, "rms_fermi_velocity_1e5_m_per_s": 4.76, "resistivity_times_mean_free_path_1e-16_ohm_m2": 42.5, "lowest_plasma_frequency_eV": 1.77, "highest_plasma_frequency_eV": 2.73, "resistivity_times_mean_free_path_along_best_axis_1e-16_ohm_m2": 35.8, "resistivity_times_mean_free_path_along_worst_axis_1e-16_ohm_m2": 68.2}, "structure": {"cell": {"a": 4.126, "c": 14.186}, "sites": [["Y", "4f", "1/3", "2/3", 0.6082], ["Te", "2c", "1/3", "2/3", 0.25], ["Se", "2a", 0, 0, 0]], "relaxed_in": "r²SCAN+rVV10", "starting_structure": "a guess, made by putting other elements into another crystal's structure, and relaxing or resizing it with learned potentials"}, "ground_state": {"method": "r²SCAN+rVV10", "program": "dft", "energy_above_hull_meV_per_atom": 0, "magnetic_order": "none"}, "notes_on_the_results": {"notes": ["The plasma frequency is 2.73 eV in the ab plane and 1.77 along c, with a root mean square of 2.45. On their own k-mesh, these sums have 0.27 states per eV and atom at the Fermi level.", "The resistivity times λ is 35.8 × 10⁻¹⁶ Ω m² in the ab plane and 68.2 along c, with a harmonic mean of 42.5.", "The remaining notes are on the crystal's structure and ground state.", "Learned potentials relaxed some other structures of this formula and put them higher, and DFT didn't calculate them, so one may still be lower."]}, "run_times": {"this_property": ["r²SCAN+rVV10 single point with band energies (8 atoms, 300 k-points, bands at 48 k-points): 18 s on 4 vCPUs (Intel Xeon).", "r²SCAN+rVV10 single point with band energies, 11 runs (8 atoms, 300 k-points): from 7 s (bands at 320 k-points) to 70 s (bands at 1,815 k-points) on 16 vCPUs, summing to 4.4 min.", "BoltzTraP2, band interpolation and Boltzmann transport, 5 runs (8 atoms, 6 bands): from 3 s (48 irreducible k-points) to 17 s (1,288 irreducible k-points) on 4 vCPUs (AMD EPYC), summing to 34 s.", "BoltzTraP2, band interpolation and Boltzmann transport (8 atoms, 6 bands, 3,630 irreducible k-points): 79 s on 32 vCPUs (AMD EPYC).", "Together these used 1.9 vCPU-hours."]}}